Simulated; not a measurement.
{"film": "amorphous Ga₂O₃", "defect": "an added N₂ molecule", "series": "N₂ molecules in amorphous Ga₂O₃, from site to site", "method": "Plane-wave PAW DFT in our DFT code, at the one k-point (¼, ¼, ¼) and at the film's own fixed lattice. r²SCAN found the structures, with the middle of a smooth cutoff at 330 eV in the searches and then at 540 eV. HSE06, DD-PBE0 and HISS are single points at those structures, at 510 eV. DD-PBE0 has 1/ε∞ = 0.307 of exact exchange, by the film's calculated ε∞, and HISS is a double range-separated hybrid. An even number of electrons was relaxed without spin, and then tested for a lower magnetic state in r²SCAN, but not in the hybrids. \"HSE06, relaxed\" is no single point, but has each structure converged again in HSE06. At each charge DFT relaxed starting structures about the site. Where a first round of those gave a form of the wanted sort, with an even number of electrons, a learned potential proposed more. The lowest form of that sort was taken, which needn't be the lowest in the cell. Where hops were searched, it then settled, step by step, into any lower minimum that it reaches with its charge kept, either over less than 0.2 eV or, if that minimum is no hop away, by a way no higher than its lowest hop. The film wasn't annealed about it. Only whole, neutral N₂ was searched. The first starts lay within about 3.5 Å of the chosen O, and were followed wherever they relaxed to. No dispersion correction was added, which would lower a molecule's energy in the film. Its turning and rattling are treated as harmonic vibrations, which is crude in a wide void. A hop moves the defect by over 1.5 Å, or changes which anions are bonded to each other. It keeps its charge all the way, and in r²SCAN has a barrier back of at least 0.15 eV. Ways on which the charge leaves for a band weren't aimed at, and don't count. A hop may only cross the void that it's in, and leaving that can take several times as much, so the lowest doesn't show how mobile it is. It starts beside its cell's widest void, so the barriers to leaving that are probably higher than those between narrower places. A hop's barrier is r²SCAN's highest saddle over the start, with no zero-point energy or correction for images. Where it has several, those within 0.1 eV of that one were tested too, and some lower ones, as where its prefactor is large. Its rate adds the waiting time over any of them that lengthens the wait by a quarter or more in some method. An untested one may still be the slowest. A rate is along that one way, and counts no time in any minimum but the start. A hop's end may fall further. A single hop may be undone, so these aren't the activation energies of diffusion. Climbing-image nudged elastic bands (NEBs) ran towards the likeliest neighbouring minima. A saddle was sought at each hump, and any that converged was relaxed down both sides, until saddles, or NEBs with no hump, joined the two ends, or a few rounds had run. The lowest hops found are given, with each sort of end in turn. Rates are from harmonic transition-state theory with quantum modes and no thermal expansion, times Skodje and Truhlar's tunnelling factor for a parabolic barrier. A prefactor is one saddle's rate divided by exp(−barrier/kT), so it includes the zero-point energy, which the barrier leaves out. Every method's rate has r²SCAN's prefactor, in which any other mode within 15 cm⁻¹ of zero counts as 15. The modes are the whole cell's, at the lower cutoff. Structures and charges are r²SCAN's. A way that was still unjoined after a few rounds of NEBs was dropped, unless those put it under every joined hop, in which case more were run. In, Ga and Zn count as bonded to O, F or N within 2.65, 2.35 and 2.5 Å, and to Cl within 0.35 more. Two anions are bonded within 2.1 Å, or 2.3 with Cl. A metal's count of O leaves out an added O₂. Its bond to O is broken or made if it passes that length by 0.15 Å on both sides.", "film's_making": "The film is modelled by 8 cubic, periodic and stoichiometric cells of 180 atoms, with no surface and no hydrogen of their own. A learned potential cooled each from a melt, at 10 K/ps from 1,900 to 700 K, at no pressure. r²SCAN relaxed the cells to zero pressure, though a cube keeps a shear stress of about 1 GPa, and aged them: it put a vacancy (neutral, and +2) or a proton at each O, or a hydride beside each metal atom, relaxed, undid that and relaxed again, and kept any form that was over 0.04 eV lower with no O–O or metal–metal bond. A wider search can still find lower ones. A sputtered or ALD film isn't made so, and its structure may differ.", "known_errors": "At 14 sites of seven such defects in two compositions, r²SCAN's search was repeated with about twice the starts and paths. Two, of F and Cl in an O's place, found lower starts and hadn't ended. Of the others' 14 lowest barriers, eight stayed within 0.05 eV, and six fell, by 3 to 23%, so a lower hop is often missed. Converged again in cells four times as large, in r²SCAN at the lower cutoff, 13 barriers moved by 0.06 eV (root mean square; 4% of their mean), and one of them by about 20%. Another, which moves 26 atoms, didn't converge there. At the same structures, 94 r²SCAN barriers, none of them O₂'s, differed in VASP by 0.05 eV (root mean square; 4% of their mean), and the oxide ion's by 9%. Against the RPA at the same structures, 131 barriers of F, Cl, N₂ and the oxide ion differed by 8% in r²SCAN, 4% in HSE06, 5% in DD-PBE0 and 14% in HISS (root mean squares, over their mean of 1.3 eV). These defects' prefactors weren't tested, and nor was the harmonic approximation.", "lab_check": "We know of no measured barrier or rate that is surely this defect's, so these values are unchecked.", "cell": {"atoms": "Ga72 O108", "side_Å": 12.82, "film's_density_g/cm³": 5.26}, "site": "cell 4, site 153, an O that was chosen beside its cell's widest void", "charges": [{"charge": "0", "start": {"it_is": "an N₂ molecule", "bonds": ["N–N at 1.092 Å"], "its_anions": [{"atom": "N", "its_metals_(and_how_many_O_each_has)": "none", "Bader_charge_e": 0.03}, {"atom": "N", "its_metals_(and_how_many_O_each_has)": "none", "Bader_charge_e": -0.11}]}, "search": "12 relaxations at neighbouring places, 11 NEBs and 4 saddles, some of which may be the same", "hops": [{"hop": "N₂ moves to another place", "its_move_Å": 5.23, "saddles_on_the_way": 1, "film's_change": {"furthest_move": "N by 5.73 Å", "move_over_0.5_Å": "2 N"}, "saddle": {"its_unstable_mode_moves_most": "N", "bonds": ["N–N at 1.096 Å"], "its_anions": [{"atom": "N", "its_metals_(and_how_many_O_each_has)": "none", "Bader_charge_e": -0.05}, {"atom": "N", "its_metals_(and_how_many_O_each_has)": "none", "Bader_charge_e": -0.03}], "atoms_within_3.5_Å_of_the_moving_N_xyz": "N 0.00 0.00 0.00; N 0.58 0.89 -0.25; O -1.93 1.58 0.30; O 2.40 -0.70 0.29; O -0.50 0.17 -2.50; Ga -1.67 1.36 -1.58; Ga 1.77 -0.31 1.97; O 0.60 0.95 2.68; O -1.97 0.09 2.20; Ga -1.03 1.94 2.02; Ga -2.96 -0.17 0.61; Ga 1.14 -0.61 -2.80; O 0.60 -1.65 2.55; O 1.29 -2.26 -1.94; O -3.12 0.09 -1.27; Ga 2.45 -2.31 -0.52", "imaginary_wavenumber_cm⁻¹": 108}, "end": {"it_is": "an N₂ molecule", "bonds": ["N–N at 1.095 Å"], "its_anions": [{"atom": "N", "its_metals_(and_how_many_O_each_has)": "none", "Bader_charge_e": -0.07}, {"atom": "N", "its_metals_(and_how_many_O_each_has)": "none", "Bader_charge_e": -0.04}]}, "end_over_the_start_eV": {"r²SCAN": 0.13, "HSE06": 0.16, "DD-PBE0": 0.16, "HISS": 0.15, "HSE06, relaxed": 0.16}, "barrier_eV": {"r²SCAN": 2.27, "HSE06": 2.28, "DD-PBE0": 2.25, "HISS": 2.26, "HSE06, relaxed": 2.28}, "barrier's_range_across_methods": {"eV": 0.03, "percent_of_their_mean": 1}, "zero-point_change_eV": 0.03, "rates": {"100 °C": {"prefactor_THz": 2.1, "log10_of_the_rate_per_second": {"r²SCAN": -18.4, "HSE06": -18.4, "DD-PBE0": -18.0, "HISS": -18.2, "HSE06, relaxed": -18.4}, "range_in_decades": 0.4}, "250 °C": {"prefactor_THz": 2.7, "log10_of_the_rate_per_second": {"r²SCAN": -9.5, "HSE06": -9.5, "DD-PBE0": -9.2, "HISS": -9.3, "HSE06, relaxed": -9.5}, "range_in_decades": 0.3}, "400 °C": {"prefactor_THz": 3.0, "log10_of_the_rate_per_second": {"r²SCAN": -4.5, "HSE06": -4.6, "DD-PBE0": -4.3, "HISS": -4.4, "HSE06, relaxed": -4.6}, "range_in_decades": 0.2}}}], "barriers_of_the_other_hops_that_were_found,_in_r²SCAN_at_the_lower_cutoff_eV": [3.29, 3.64]}], "note_on_the_runs": "A run of rough relaxations has up to four, with the time of all and the steps of the longest.", "run_times": ["rough r²SCAN relaxations of a search, in our DFT code, 3 runs (182 atoms): 545 to 795 s each on 4 vCPUs (AMD EPYC).", "rough r²SCAN bands, with their saddles and descents, in our DFT code, 11 runs (182 atoms): 196 to 3,934 s each on 4 vCPUs (AMD EPYC, AMD EPYC 9755, Intel Xeon).", "r²SCAN saddle search and single point, in our DFT code (182 atoms): 620 s on 8 vCPUs (AMD EPYC 9755).", "single points in HSE06, DD-PBE0, HISS, with the search for lower states, in our DFT code, 2 runs (182 atoms): 41 to 66 s each on one H100.", "HSE06 saddle search and single point, in our DFT code (182 atoms): 31 s on one H100.", "r²SCAN relaxation and single point, in our DFT code (182 atoms): 251 s on 8 vCPUs (AMD EPYC 9755).", "HSE06 relaxation and single point, in our DFT code (182 atoms): 26 s on one H100.", "the whole cell's rough r²SCAN force constants, by finite differences, in our DFT code, 2 runs (182 atoms): 220 to 237 s each on one H100."]}